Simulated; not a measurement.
{"material": "P4₁2₁2 SiO₂(001) on I4/mmm Ba₂HfS₄(001)", "family": "junctions of semiconductors and insulators", "design": {"substrate": "Ba2HfS4", "film": "SiO2 P4_12_12", "fit": 1}, "method": "One abrupt interface between two stoichiometric slabs in vacuum, at 0 K, with the film strained to the substrate. Indices are on the axes of each space group's standard setting. Each crystal was relaxed beforehand in r²SCAN+rVV10 in VASP. The learned potential PET-MAD ranked its faces and endings, and with D3 chose the arrangement, and but for magnetic metals and some other magnets set the film's thinning and inner displacements and each slab's far face, which DFT holds as they are. r²SCAN+rVV10 in our DFT code (PAW, 480 eV, dipole correction) relaxed up to 6 Å on each side of the interface, and the same atoms of each slab alone, for up to three pairs of endings. The values are those of the pair with the highest work of separation less the cost of its two cuts, which is the potential's less what the bare slabs gain in DFT. Band edges are those of the unstrained bulk crystals in HSE06, plus any spin–orbit shift from r²SCAN in VASP, lined up by the atoms' potentials in each slab's middle, and followed to the interface along any field there.", "check_against_measurements": {"summary": "The valence offsets were compared with published measurements on 103 pairs, whatever face was measured, and the conduction offsets on 40, many of them derived from measured gaps. They were 0.91 and 0.93 eV off (root mean square). Half of the valence offsets were within 0.38 eV, but 19 missed by over 1 eV, and the worst by 3.9 eV. Sorted afterwards, those with a face that is said to be made neutral by a partly filled plane, or with a warning of a field, did no better than predicting no change, and those with a gap of over 6 eV were about 1.2 eV off. The work and the dipole are unchecked. About a fifth of the library was added after this comparison: most of its magnets, ordered alloys and semimetals, every crystal of over 24 atoms, and those with Pr, Nd or a noble gas.", "properties": {"valence offset": {"bar": "missed, with a mean error in a change of 0.92 eV, against a bar of 0.35 and 1.76 for predicting no change", "least_change_taken_as_resolved": "0.95 eV"}, "conduction offset": {"bar": "missed, with a mean error in a change of 0.70 eV, against a bar of 0.35 and 1.42 for predicting no change", "least_change_taken_as_resolved": "0.95 eV"}}}, "known_limit": "Our DFT code often warns that a k-mesh, which is shifted off Γ, lacks the crystal's symmetry. For 107 bulk crystals with that warning, the HSE06 gaps were within 0.1 eV of VASP's. Its effect on the slabs is untested.", "warnings": ["Nothing tests how far the two crystals would react in time, or whether this interface could be grown. Other faces, endings or oxygen contents can give very different values."], "substrate": {"formula": "Ba2HfS4", "space_group": "I4/mmm", "lattice_lengths_A": [4.922, 4.922, 15.737], "face": "(001)", "cells_in_the_ending": 1, "outer_planes_before_relaxing": "S, Ba at 0.3 Å, HfS₂ at 2.6 Å", "on_the_relaxed_bare_face": "each element's outermost atom lies at a depth of 0.0 Å for S, 0.4 Å for Ba and 2.5 Å for Hf", "hse06_gap_eV": 1.62, "r2scan_rvv10_gap_without_spin_orbit_coupling_eV": 1.15, "spin_orbit_coupling_included": true, "bare_ionisation_energy_eV": 4.9, "bare_electron_affinity_eV": 3.28}, "film": {"formula": "SiO2", "space_group": "P4_12_12", "lattice_lengths_A": [4.954, 4.954, 6.855], "face": "(001)", "cells_in_the_ending": 1, "outer_planes_before_relaxing": "O, Si at 0.4 Å, O at 0.9 Å, O at 1.7 Å", "on_the_relaxed_bare_face": "each element's outermost atom lies at a depth of 0.0 Å for O and 0.7 Å for Si", "note": "The lattice lengths are the unstrained crystal's, and the bare levels the strained film's.", "hse06_gap_eV": 7.56, "r2scan_rvv10_gap_without_spin_orbit_coupling_eV": 6.27, "spin_orbit_coupling_included": false, "bare_ionisation_energy_eV": 10.79, "bare_electron_affinity_eV": 3.23}, "fit": "1 cell of SiO₂(001) on 1 of Ba₂HfS₄(001), with [010] along [010], in 24.2 Å² and 54 atoms; the film is strained by −0.6% and −0.6% in the plane and −0.2% along its normal", "values": {"valence_offset_eV": -2.56, "conduction_offset_eV": 3.37, "work_of_separation_J_per_m2": 1.96, "shortest_distance_across_A": 2.12, "interface_dipole_eV": 3.32, "alignment": "straddling (type I), with the lower conduction edge in Ba₂HfS₄ and the higher valence edge in Ba₂HfS₄"}, "standard_errors": {"work_of_separation_J_per_m2": 0.02, "valence_offset_eV": 0.01, "conduction_offset_eV": 0.01, "interface_dipole_eV": 0.2}, "definitions": {"valence_offset_eV": "The film's valence edge less the substrate's.", "conduction_offset_eV": "The film's conduction edge less the substrate's.", "work_of_separation_J_per_m2": "The energy to part the interface into two relaxed slabs, with the film still strained.", "shortest_distance_across_A": "The shortest distance between an atom of the substrate and one of the film.", "interface_dipole_eV": "How far joining raises the film's levels against the substrate's, from where a common vacuum level puts them.", "standard_errors": "Rough allowances for tied endings, a field in a slab, charge in r²SCAN's bands or a semimetal's gap on the k-mesh. They aren't statistical, and leave out the method's own error."}, "search": ["the learned potential PET-MAD, with D3's dispersion, relaxed 32 placings of 2 pairs of endings, and has a work of separation of 2.01 J/m² for this one", "Ba₂HfS₄ ends, before relaxing and in one cell of its face, in S, Ba at 0.3 Å, HfS₂ at 2.6 Å", "SiO₂ ends, before relaxing and in one cell of its face, in O, Si at 0.4 Å, O at 0.9 Å, O at 1.7 Å", "SiO₂ is chiral, and the search may have laid it in either hand"], "other_endings": ["in the same DFT with SiO₂ ending in O, Si at 1.3 Å, O at 1.7 Å, O at 2.5 Å, which ranks 0.05 J/m² behind: valence offset −2.57 eV, conduction offset +3.36 eV, dipole +3.73 eV and work of separation 2.00 J/m², with a bare ionisation energy of 11.20 eV for SiO₂ and Si–S nearest across (its joined cell's furthest atom, of O, moved 1.99 Å; less sure, for a rearranged joined cell and a rearranged bare slab)", "another pair of endings ties with the first, in this ranking or in the potential's alone, so its values could have come first"], "bonding": "shortest distance across 2.12 Å (Si–S, the film's atom first); contacts within 1.17 times their covalent radii and 0.7 Å of both atoms' shortest: Si–S 4.1 per nm² at 2.12 Å, O–Ba 16.5 per nm² at 2.64–3.23 Å", "structure": {"cell_A": [[4.922, 0.0, 0.0], [0.0, 4.922, 0.0], [0.0, 0.0, 53.76]], "symbols": "S Ba Hf S S Ba S S Ba Hf S S Ba S S Ba Hf S S Ba S O Si O O Si O O Si O O Si O O Si O O Si O O Si O O Si O O Si O O Si O O Si O", "substrate_atoms": 21, "positions_from_the_learned_potential_A": [[4.92, 4.92, 6.9], [2.46, 2.46, 7.32], [0.0, 4.92, 9.42], [2.46, 4.92, 9.46], [0.0, 2.46, 9.46], [2.46, 2.46, 11.69], [4.92, 4.92, 12.01], [2.46, 2.46, 14.76], [4.92, 4.92, 15.08], [2.46, 2.46, 17.32], [4.92, 2.46, 17.32], [2.46, 4.92, 17.32], [0.0, 0.0, 19.56], [2.46, 2.46, 19.88], [4.92, 4.92, 22.63], [2.46, 2.46, 22.95], [0.03, 4.89, 25.11], [2.47, 4.91, 25.18], [0.01, 2.46, 25.24], [2.52, 2.32, 27.84], [4.71, 0.19, 27.68], [2.63, 4.35, 46.86], [2.25, 3.09, 46.11], [0.78, 2.47, 45.95], [3.21, 2.23, 45.14], [4.75, 2.04, 44.71], [0.04, 0.5, 44.29], [0.17, 2.96, 43.43], [0.38, 4.5, 43.0], [1.93, 4.72, 42.58], [4.38, 4.86, 41.73], [2.84, 0.16, 41.3], [2.64, 1.7, 40.86], [2.49, 4.16, 40.03], [2.28, 2.62, 39.59], [0.74, 2.41, 39.15], [3.2, 2.28, 38.31], [4.74, 2.05, 37.88], [0.03, 0.51, 37.44], [0.17, 2.97, 36.6], [0.38, 4.51, 36.17], [1.92, 4.73, 35.74], [4.38, 4.86, 34.9], [2.84, 0.16, 34.46], [2.61, 1.7, 34.03], [2.51, 4.16, 33.18], [2.26, 2.63, 32.76], [0.71, 2.45, 32.34], [3.16, 2.22, 31.48], [4.71, 2.01, 31.1], [0.05, 0.47, 30.72], [0.1, 2.91, 29.77], [0.64, 4.47, 29.51], [2.19, 4.49, 29.28]], "relaxed_positions_A": [[4.92, 4.92, 6.9], [2.46, 2.46, 7.32], [0.0, 4.92, 9.42], [2.46, 4.92, 9.46], [0.0, 2.46, 9.46], [2.46, 2.46, 11.69], [4.92, 4.92, 12.01], [2.46, 2.46, 14.76], [4.92, 4.92, 15.08], [2.46, 2.46, 17.32], [4.92, 2.46, 17.32], [2.46, 4.92, 17.32], [0.0, 0.0, 19.56], [2.46, 2.46, 19.88], [4.92, 4.92, 22.63], [2.46, 2.46, 22.95], [0.03, 4.89, 25.11], [2.47, 4.9, 25.19], [0.0, 2.45, 25.23], [2.52, 2.34, 27.82], [4.73, 0.19, 27.69], [2.63, 4.35, 46.85], [2.25, 3.1, 46.1], [0.78, 2.48, 45.94], [3.21, 2.24, 45.13], [4.75, 2.04, 44.7], [0.04, 0.51, 44.28], [0.17, 2.97, 43.42], [0.38, 4.51, 42.99], [1.92, 4.73, 42.57], [4.38, 4.87, 41.72], [2.84, 0.17, 41.29], [2.63, 1.7, 40.85], [2.49, 4.16, 40.01], [2.28, 2.63, 39.58], [0.74, 2.41, 39.14], [3.2, 2.28, 38.3], [4.74, 2.06, 37.87], [0.02, 0.52, 37.43], [0.16, 2.98, 36.59], [0.38, 4.52, 36.16], [1.92, 4.74, 35.72], [4.38, 4.87, 34.89], [2.84, 0.17, 34.45], [2.61, 1.71, 34.03], [2.5, 4.17, 33.17], [2.25, 2.63, 32.76], [0.7, 2.46, 32.35], [3.15, 2.21, 31.48], [4.71, 2.01, 31.1], [0.05, 0.46, 30.73], [0.11, 2.91, 29.77], [0.65, 4.47, 29.53], [2.2, 4.49, 29.32]], "largest_force_eV_per_A": 0.055}, "run_times": ["structure search with the learned potential PET-MAD and D3 (54 atoms): 194 s on 16 vCPUs (AMD EPYC).", "r²SCAN+rVV10 potentials and edges of a bulk crystal in our DFT code, 2 runs (7 to 12 atoms): 4 to 10 s each on 16 vCPUs (AMD EPYC).", "HSE06 band edges of a bulk crystal in our DFT code, 2 runs (7 to 12 atoms): 8 to 9 s each on 16 vCPUs (AMD EPYC).", "r²SCAN+rVV10 relaxation of a slab in our DFT code, 5 runs (21 to 54 atoms): 33 to 96 s each on 16 vCPUs (AMD EPYC).", "r²SCAN+rVV10 single point of a slab in our DFT code, 5 runs (21 to 54 atoms): 11 to 33 s each on 16 vCPUs (AMD EPYC)."]}